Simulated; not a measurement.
{"material": "R-3m KBiS₂(11-20) on R-3m KLaTe₂(10-11)", "family": "junctions of semiconductors and insulators", "design": {"substrate": "KLaTe2", "film": "KBiS2", "fit": 1}, "method": "One abrupt interface between two stoichiometric slabs in vacuum, at 0 K, with the film strained to the substrate. Indices are on the axes of each space group's standard setting. Each crystal was relaxed beforehand in r²SCAN+rVV10 in VASP. The learned potential PET-MAD ranked its faces and endings, and with D3 chose the arrangement, and but for magnetic metals and some other magnets set the film's thinning and inner displacements and each slab's far face, which DFT holds as they are. r²SCAN+rVV10 in our DFT code (PAW, 480 eV, dipole correction) relaxed up to 6 Å on each side of the interface, and the same atoms of each slab alone, for up to three pairs of endings. The values are those of the pair with the highest work of separation less the cost of its two cuts, which is the potential's less what the bare slabs gain in DFT. Band edges are those of the unstrained bulk crystals in HSE06, plus any spin–orbit shift, lined up by the atoms' potentials in each slab's middle, and followed to the interface along any field there. The spin–orbit shifts of KBiS₂ are HSE06's own, on that build. They're how far the whole zone's edges move, against the mean potential, when the coupling is turned on. The spin–orbit shifts of KLaTe₂ are from r²SCAN in VASP.", "check_against_measurements": {"summary": "The valence offsets were compared with published measurements on 103 pairs, whatever face was measured, and the conduction offsets on 40, many of them derived from measured gaps. They were 0.91 and 0.93 eV off (root mean square). Half of the valence offsets were within 0.38 eV, but 19 missed by over 1 eV, and the worst by 3.9 eV. Sorted afterwards, those with a face that is said to be made neutral by a partly filled plane, or with a warning of a field, did no better than predicting no change, and those with a gap of over 6 eV were about 1.2 eV off. The work and the dipole are unchecked. About a fifth of the library was added after this comparison: most of its magnets, ordered alloys and semimetals, every crystal of over 24 atoms, and those with Pr, Nd or a noble gas.", "properties": {"valence offset": {"bar": "missed, with a mean error in a change of 0.92 eV, against a bar of 0.35 and 1.76 for predicting no change", "least_change_taken_as_resolved": "0.95 eV"}, "conduction offset": {"bar": "missed, with a mean error in a change of 0.70 eV, against a bar of 0.35 and 1.42 for predicting no change", "least_change_taken_as_resolved": "0.95 eV"}}}, "known_limit": "Our DFT code often warns that a k-mesh, which is shifted off Γ, lacks the crystal's symmetry. For 107 bulk crystals with that warning, the HSE06 gaps were within 0.1 eV of VASP's. Its effect on the slabs is untested.", "warnings": ["Nothing tests how far the two crystals would react in time, or whether this interface could be grown. Other faces, endings or oxygen contents can give very different values."], "caution": "Some of these results are doubtful; see the notes after them.", "substrate": {"formula": "KLaTe2", "space_group": "R-3m", "lattice_lengths_A": [4.692, 4.692, 24.261], "face": "(10-11)", "cells_in_the_ending": 2, "outer_planes_before_relaxing": "K, Te₂ at 1.0 Å, La₂ at 2.0 Å", "on_the_relaxed_bare_face": "each element's outermost atom lies at a depth of 0.0 Å for K, 0.8 Å for Te and 2.0 Å for La", "hse06_gap_eV": 1.96, "r2scan_rvv10_gap_without_spin_orbit_coupling_eV": 1.93, "spin_orbit_coupling_included": true, "bare_ionisation_energy_eV": 4.59, "bare_electron_affinity_eV": 2.63}, "film": {"formula": "KBiS2", "space_group": "R-3m", "lattice_lengths_A": [4.108, 4.108, 22.064], "face": "(11-20)", "cells_in_the_ending": 1, "outer_planes_before_relaxing": "KBiS₂, KBiS₂ at 2.1 Å", "on_the_relaxed_bare_face": "each element's outermost atom lies at a depth of 0.0 Å for K, 0.3 Å for S and 0.5 Å for Bi", "note": "The lattice lengths are the unstrained crystal's, and the bare levels the strained film's.", "hse06_gap_eV": 1.55, "r2scan_rvv10_gap_without_spin_orbit_coupling_eV": 1.78, "spin_orbit_coupling_included": true, "bare_ionisation_energy_eV": 5.12, "bare_electron_affinity_eV": 3.58}, "fit": "3 cells of KBiS₂(11-20) on 4 of KLaTe₂(10-11), with [2-201] along [01-1-1], in 153.9 Å² and 188 atoms; the film is strained by +1.4% and −3.3% in the plane and +1.2% along its normal", "values": {"valence_offset_eV": -0.88, "conduction_offset_eV": -1.3, "work_of_separation_J_per_m2": 0.46, "shortest_distance_across_A": 2.8, "interface_dipole_eV": -0.34, "alignment": "staggered (type II), with the lower conduction edge in KBiS₂ and the higher valence edge in KLaTe₂"}, "standard_errors": {}, "definitions": {"valence_offset_eV": "The film's valence edge less the substrate's.", "conduction_offset_eV": "The film's conduction edge less the substrate's.", "work_of_separation_J_per_m2": "The energy to part the interface into two relaxed slabs, with the film still strained.", "shortest_distance_across_A": "The shortest distance between an atom of the substrate and one of the film.", "interface_dipole_eV": "How far joining raises the film's levels against the substrate's, from where a common vacuum level puts them."}, "search": ["the learned potential PET-MAD, with D3's dispersion, relaxed 32 placings, and has a work of separation of 0.48 J/m² for this one", "KLaTe₂(10-11) is made neutral by a partly filled outer plane, and ends, before relaxing and in 2 cells of its face, in K, Te₂ at 1.0 Å, La₂ at 2.0 Å", "KBiS₂ ends, before relaxing and in one cell of its face, in KBiS₂, KBiS₂ at 2.1 Å"], "other_endings": [], "bonding": "shortest distance across 2.80 Å (S–La, the film's atom first); contacts within 1.17 times their covalent radii and 0.7 Å of both atoms' shortest: S–La 1.9 per nm² at 2.80–3.19 Å, S–K 2.6 per nm² at 2.98–3.37 Å, Bi–Te 1.3 per nm² at 3.03–3.08 Å, K–Te 1.9 per nm² at 3.43–3.53 Å, Bi–K 0.6 per nm² at 3.46 Å, K–K 1.3 per nm² at 3.50–3.53 Å", "structure": {"cell_A": [[-2.346, 8.2, 0.0], [-16.421, -8.2, 0.0], [0.0, 0.0, 51.84]], "symbols": "K Te Te La La Te Te K K Te Te La La Te Te K K Te Te La La Te Te K K Te Te La La Te Te K K Te Te La La Te Te K K Te Te La La Te Te K K Te Te La La Te Te K K Te Te La La Te Te K K Te Te La La Te Te K K Te Te La La Te Te K K Bi S S K Bi S S K Bi S S K Bi S S K Bi S S K Bi S S K Bi S S K Bi S S K Bi S S K Bi S S K Bi S S K Bi S S K Bi S S K Bi S S K Bi S S K Bi S S K Bi S S K Bi S S K Bi S S K Bi S S K Bi S S K Bi S S K Bi S S K Bi S S K Bi S S K Bi S S K Bi S S", "substrate_atoms": 80, "positions_from_the_learned_potential_A": [[-4.71, 5.09, 6.61], [-2.38, 7.39, 7.39], [-4.66, -0.75, 7.37], [-7.06, 0.84, 8.59], [-2.33, 0.91, 8.65], [-4.72, 3.0, 9.46], [-9.36, 2.94, 9.52], [-2.31, 5.46, 10.4], [-7.07, 5.48, 10.4], [-7.03, -0.28, 11.51], [-2.36, -0.29, 11.53], [-4.69, 1.75, 12.48], [-9.38, 1.75, 12.48], [-2.35, 3.73, 13.52], [-7.04, 3.73, 13.52], [-7.04, -2.01, 14.49], [-4.69, 6.19, 14.49], [-4.69, 0.44, 15.45], [-9.38, 0.44, 15.45], [-2.35, 2.42, 16.49], [-7.04, 2.42, 16.49], [-9.38, 4.4, 17.53], [-4.69, 4.4, 17.53], [-4.69, -1.34, 18.49], [-2.35, 6.86, 18.49], [-2.35, 1.11, 19.46], [-7.04, 1.11, 19.46], [-9.38, 3.09, 20.5], [-4.69, 3.09, 20.5], [-7.05, 5.04, 21.65], [-2.34, 5.08, 21.5], [-2.3, -0.67, 22.52], [-7.12, -0.73, 22.6], [-9.38, 1.79, 23.61], [-4.66, 1.82, 23.34], [-6.96, 3.65, 24.65], [-2.17, 3.82, 24.5], [-4.59, 5.7, 25.61], [-7.08, -2.75, 25.72], [-4.85, 0.02, 26.03], [-11.75, -3.11, 6.61], [-9.42, -0.81, 7.39], [-14.05, -0.75, 7.37], [-16.45, 0.84, 8.59], [-11.71, 0.91, 8.65], [-11.76, -5.2, 9.46], [-16.4, -5.26, 9.52], [-9.35, -2.74, 10.4], [-14.11, -2.72, 10.4], [-16.41, -0.28, 11.51], [-11.74, -0.29, 11.53], [-14.08, 1.75, 12.48], [-16.42, -6.45, 12.48], [-9.38, -4.47, 13.52], [-14.08, -4.47, 13.52], [-16.42, -2.01, 14.49], [-11.73, -2.01, 14.49], [-14.08, 0.44, 15.45], [-16.42, -7.76, 15.45], [-11.73, 2.42, 16.49], [-14.08, -5.78, 16.49], [-16.42, -3.8, 17.53], [-11.73, -3.8, 17.53], [-14.08, -1.34, 18.49], [-9.38, -1.34, 18.49], [-11.73, 1.11, 19.46], [-16.42, 1.11, 19.46], [-16.42, -5.11, 20.5], [-11.73, -5.11, 20.5], [-14.1, -3.08, 21.41], [-9.37, -3.23, 21.61], [-11.63, -0.66, 22.4], [-16.47, -0.71, 22.63], [-16.4, -6.42, 23.4], [-14.14, 1.74, 23.41], [-14.1, -4.35, 24.22], [-9.52, -4.58, 24.76], [-11.8, -2.58, 25.16], [-16.22, -2.65, 25.84], [-13.57, -0.05, 26.1], [-14.07, -2.98, 45.23], [-15.3, 1.1, 44.7], [-12.54, 1.93, 44.91], [-17.93, 0.31, 44.91], [-16.43, -5.72, 42.87], [-10.55, -4.39, 43.15], [-14.83, -0.78, 43.0], [-13.33, -5.19, 43.0], [-14.07, -2.98, 40.86], [-15.26, 1.11, 40.66], [-12.53, 1.93, 40.73], [-17.95, 0.32, 40.72], [-16.42, -5.71, 38.73], [-10.56, -4.35, 38.73], [-14.86, -0.78, 38.73], [-13.29, -5.18, 38.73], [-14.07, -2.98, 36.65], [-15.25, 1.12, 36.65], [-12.51, 1.95, 36.65], [-17.98, 0.29, 36.65], [-16.42, -5.71, 34.57], [-10.56, -4.35, 34.57], [-14.86, -0.78, 34.57], [-13.29, -5.18, 34.57], [-14.02, -2.98, 32.41], [-15.07, 1.17, 32.59], [-12.54, 1.91, 32.56], [-18.02, 0.26, 32.4], [-16.75, -5.31, 29.91], [-10.38, -4.32, 29.76], [-14.74, -0.72, 30.29], [-13.37, -5.22, 30.26], [-9.34, 2.33, 27.88], [-15.69, 1.0, 28.63], [-12.36, 2.41, 27.54], [-18.09, 0.34, 28.6], [-2.34, -0.25, 45.23], [-3.57, 3.84, 44.7], [-17.23, -3.53, 44.91], [-6.2, 3.04, 44.91], [-7.04, 5.22, 42.87], [-17.59, -1.65, 43.15], [-3.1, 1.95, 43.0], [-3.95, 5.74, 43.0], [-2.34, -0.25, 40.86], [-3.53, 3.85, 40.66], [-17.22, -3.53, 40.73], [-6.22, 3.05, 40.72], [-7.04, 5.22, 38.73], [-17.59, -1.62, 38.73], [-3.13, 1.95, 38.73], [-3.91, 5.76, 38.73], [-2.34, -0.25, 36.65], [-3.52, 3.85, 36.65], [-17.2, -3.52, 36.65], [-6.25, 3.02, 36.65], [-7.04, 5.22, 34.57], [-17.59, -1.62, 34.57], [-3.13, 1.95, 34.57], [-3.91, 5.76, 34.57], [-2.38, -0.18, 32.47], [-3.57, 3.82, 32.49], [-17.17, -3.54, 32.53], [-6.25, 3.07, 32.61], [-6.86, 4.72, 30.14], [-17.8, -1.56, 30.6], [-3.27, 2.01, 30.35], [-3.85, 5.83, 30.52], [-13.7, -2.96, 28.16], [-4.13, 3.67, 27.92], [-2.45, 2.21, 26.74], [-6.38, 2.54, 27.34], [-9.38, 2.48, 45.23], [-8.26, -1.63, 44.7], [-5.51, -0.8, 44.91], [-10.89, -2.43, 44.91], [-11.74, -0.25, 42.87], [-5.86, 1.08, 43.15], [-7.79, -3.52, 43.0], [-8.64, 0.28, 43.0], [-9.38, 2.48, 40.86], [-8.23, -1.62, 40.66], [-5.49, -0.8, 40.73], [-10.92, -2.42, 40.72], [-11.73, -0.25, 38.73], [-5.87, 1.12, 38.73], [-7.82, -3.52, 38.73], [-8.6, 0.29, 38.73], [-9.38, 2.49, 36.65], [-8.21, -1.62, 36.65], [-5.47, -0.78, 36.65], [-10.95, -2.44, 36.65], [-11.73, -0.25, 34.57], [-5.87, 1.12, 34.57], [-7.82, -3.52, 34.57], [-8.6, 0.29, 34.57], [-9.39, 2.54, 32.47], [-8.39, -1.58, 32.54], [-5.45, -0.75, 32.46], [-10.91, -2.44, 32.45], [-11.71, 0.06, 30.25], [-5.81, 0.94, 30.51], [-7.72, -3.57, 30.15], [-8.63, 0.31, 30.45], [-2.26, -0.35, 28.35], [-7.95, -1.58, 28.48], [-5.34, -0.98, 28.81], [-10.77, -2.2, 28.54]], "relaxed_positions_A": [[-4.71, 5.09, 6.61], [-2.38, 7.39, 7.39], [-4.66, -0.75, 7.37], [-7.06, 0.84, 8.59], [-2.33, 0.91, 8.65], [-4.72, 3.0, 9.46], [-9.36, 2.94, 9.52], [-2.31, 5.46, 10.4], [-7.07, 5.48, 10.4], [-7.03, -0.28, 11.51], [-2.36, -0.29, 11.53], [-4.69, 1.75, 12.48], [-9.38, 1.75, 12.48], [-2.35, 3.73, 13.52], [-7.04, 3.73, 13.52], [-7.04, -2.01, 14.49], [-4.69, 6.19, 14.49], [-4.69, 0.44, 15.45], [-9.38, 0.44, 15.45], [-2.35, 2.42, 16.49], [-7.04, 2.42, 16.49], [-9.38, 4.4, 17.53], [-4.69, 4.4, 17.53], [-4.69, -1.34, 18.49], [-2.35, 6.86, 18.49], [-2.35, 1.11, 19.46], [-7.04, 1.11, 19.46], [-9.38, 3.09, 20.5], [-4.69, 3.09, 20.5], [-7.04, 5.05, 21.67], [-2.33, 5.09, 21.51], [-2.3, -0.68, 22.49], [-7.12, -0.72, 22.59], [-9.37, 1.78, 23.65], [-4.63, 1.82, 23.37], [-6.94, 3.64, 24.64], [-2.17, 3.8, 24.49], [-4.56, 5.72, 25.63], [-7.08, -2.77, 25.76], [-4.86, 0.01, 26.06], [-11.75, -3.11, 6.61], [-9.42, -0.81, 7.39], [-14.05, -0.75, 7.37], [-16.45, 0.84, 8.59], [-11.71, 0.91, 8.65], [-11.76, -5.2, 9.46], [-16.4, -5.26, 9.52], [-9.35, -2.74, 10.4], [-14.11, -2.72, 10.4], [-16.41, -0.28, 11.51], [-11.74, -0.29, 11.53], [-14.08, 1.75, 12.48], [-16.42, -6.45, 12.48], [-9.38, -4.47, 13.52], [-14.08, -4.47, 13.52], [-16.42, -2.01, 14.49], [-11.73, -2.01, 14.49], [-14.08, 0.44, 15.45], [-16.42, -7.76, 15.45], [-11.73, 2.42, 16.49], [-14.08, -5.78, 16.49], [-16.42, -3.8, 17.53], [-11.73, -3.8, 17.53], [-14.08, -1.34, 18.49], [-9.38, -1.34, 18.49], [-11.73, 1.11, 19.46], [-16.42, 1.11, 19.46], [-16.42, -5.11, 20.5], [-11.73, -5.11, 20.5], [-14.09, -3.05, 21.4], [-9.37, -3.24, 21.65], [-11.63, -0.66, 22.4], [-16.47, -0.72, 22.63], [-16.39, -6.45, 23.43], [-14.15, 1.71, 23.41], [-14.11, -4.36, 24.2], [-9.53, -4.59, 24.73], [-11.8, -2.58, 25.17], [-16.23, -2.66, 25.87], [-13.63, -0.09, 26.1], [-14.07, -2.97, 45.23], [-15.29, 1.12, 44.7], [-12.54, 1.95, 44.91], [-17.93, 0.32, 44.91], [-16.42, -5.7, 42.87], [-10.55, -4.37, 43.15], [-14.83, -0.77, 43.0], [-13.33, -5.17, 43.0], [-14.06, -2.96, 40.86], [-15.26, 1.13, 40.66], [-12.53, 1.95, 40.73], [-17.95, 0.33, 40.71], [-16.42, -5.7, 38.73], [-10.55, -4.33, 38.73], [-14.85, -0.77, 38.73], [-13.29, -5.16, 38.73], [-14.07, -2.96, 36.65], [-15.25, 1.13, 36.65], [-12.51, 1.97, 36.65], [-17.98, 0.31, 36.65], [-16.42, -5.7, 34.57], [-10.55, -4.33, 34.57], [-14.85, -0.77, 34.57], [-13.29, -5.16, 34.57], [-14.03, -2.95, 32.4], [-15.09, 1.19, 32.59], [-12.55, 1.93, 32.57], [-18.03, 0.28, 32.45], [-16.81, -5.2, 29.75], [-10.39, -4.33, 29.78], [-14.75, -0.69, 30.28], [-13.4, -5.19, 30.28], [-9.38, 2.28, 27.85], [-15.68, 1.05, 28.64], [-12.43, 2.36, 27.6], [-18.09, 0.38, 28.63], [-2.34, -0.23, 45.23], [-3.56, 3.85, 44.7], [-17.23, -3.52, 44.91], [-6.2, 3.06, 44.91], [-7.04, 5.23, 42.87], [-17.59, -1.64, 43.15], [-3.1, 1.97, 43.0], [-3.95, 5.76, 43.0], [-2.33, -0.23, 40.86], [-3.53, 3.86, 40.66], [-17.22, -3.52, 40.73], [-6.22, 3.07, 40.71], [-7.03, 5.24, 38.73], [-17.59, -1.6, 38.73], [-3.12, 1.97, 38.73], [-3.9, 5.77, 38.73], [-2.34, -0.23, 36.65], [-3.52, 3.87, 36.65], [-17.2, -3.5, 36.65], [-6.25, 3.04, 36.65], [-7.03, 5.24, 34.57], [-17.59, -1.6, 34.57], [-3.12, 1.97, 34.57], [-3.9, 5.77, 34.57], [-2.37, -0.2, 32.48], [-3.56, 3.81, 32.48], [-17.16, -3.52, 32.53], [-6.24, 3.08, 32.62], [-6.9, 4.72, 30.15], [-17.8, -1.51, 30.62], [-3.27, 1.98, 30.42], [-3.84, 5.82, 30.49], [-13.68, -2.96, 28.14], [-4.19, 3.71, 27.87], [-2.46, 2.26, 26.8], [-6.41, 2.52, 27.32], [-9.37, 2.5, 45.23], [-8.26, -1.61, 44.7], [-5.5, -0.78, 44.91], [-10.89, -2.41, 44.91], [-11.73, -0.23, 42.87], [-5.86, 1.1, 43.15], [-7.79, -3.5, 43.0], [-8.64, 0.29, 43.0], [-9.37, 2.5, 40.86], [-8.22, -1.6, 40.66], [-5.49, -0.78, 40.73], [-10.91, -2.4, 40.71], [-11.72, -0.23, 38.73], [-5.86, 1.13, 38.73], [-7.82, -3.5, 38.73], [-8.6, 0.31, 38.73], [-9.38, 2.5, 36.65], [-8.21, -1.6, 36.65], [-5.47, -0.77, 36.65], [-10.94, -2.43, 36.65], [-11.72, -0.23, 34.57], [-5.86, 1.13, 34.57], [-7.82, -3.5, 34.57], [-8.6, 0.31, 34.57], [-9.4, 2.56, 32.48], [-8.39, -1.55, 32.52], [-5.45, -0.74, 32.49], [-10.91, -2.4, 32.49], [-11.7, 0.04, 30.28], [-5.8, 0.94, 30.52], [-7.73, -3.6, 30.13], [-8.63, 0.34, 30.5], [-2.27, -0.31, 28.39], [-7.96, -1.6, 28.47], [-5.34, -0.98, 28.82], [-10.76, -2.2, 28.54]], "largest_force_eV_per_A": 0.064}, "notes_on_the_results": {"warnings": ["KLaTe₂'s bare levels, and so the dipole, are those of its partly filled plane, and may be far from a real surface's. So may the line-up, where the crystals hardly bond.", "In the slab of KBiS₂, the elements' potentials have shifted from the bulk's by amounts that differ by 0.39 eV, and their mean places its edges.", "The joined cell has rearranged, moving an atom of S in KBiS₂ by 3.3 Å, and another search could end elsewhere.", "The comparison with measurements had no search of the whole zone, and took every spin–orbit shift from r²SCAN, so it doesn't test how the edges of KBiS₂ are found here."]}, "run_times": ["structure search with the learned potential PET-MAD and D3 (188 atoms): 351 s on 16 vCPUs (AMD EPYC).", "r²SCAN+rVV10 potentials and edges of a bulk crystal in our DFT code, 2 runs (4 atoms): 5 s each on 16 vCPUs (AMD EPYC).", "HSE06 band edges of a bulk crystal in our DFT code, 2 runs (4 atoms): 7 to 9 s each on 16 vCPUs (AMD EPYC).", "r²SCAN+rVV10 relaxation of a slab in our DFT code, 3 runs (80 to 188 atoms): 203 to 1,401 s each on 16 vCPUs (Intel Xeon).", "r²SCAN+rVV10 single point of a slab in our DFT code (188 atoms): 217 s on 60 vCPUs (Intel Xeon).", "r²SCAN+rVV10 single point of a slab in our DFT code, 2 runs (80 to 108 atoms): 136 to 231 s each on 16 vCPUs (Intel Xeon).", "HSE06 band edges of KLaTe₂, at listed points and over the zone, in our DFT code (4 atoms): 19 s on 16 vCPUs (AMD EPYC).", "HSE06 band edges of KBiS₂, at listed points and over the zone, in our DFT code (4 atoms): 15 s on 16 vCPUs (AMD EPYC).", "HSE06 band edges of KBiS₂ over the zone, without and with spin–orbit coupling, each started from r²SCAN, in our DFT code (4 atoms): 42 s on 16 vCPUs (Intel Xeon)."]}